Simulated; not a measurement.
{"film": "amorphous In–Ga–Zn oxide (In:Ga:Zn = 3:1:2)", "defect": "one added O", "series": "Added O atoms in amorphous In–Ga–Zn oxide (In:Ga:Zn = 3:1:2), from site to site", "method": "Plane-wave PAW DFT in our DFT code, at the one k-point (¼, ¼, ¼) and at the film's own fixed lattice. r²SCAN found the structures, with the middle of a smooth cutoff at 330 eV in the searches and then at 540 eV. HSE06, DD-PBE0 and HISS are single points at those structures, at 510 eV. DD-PBE0 has 1/ε∞ = 0.26 of exact exchange, by the film's calculated ε∞, and HISS is a double range-separated hybrid. An even number of electrons was relaxed without spin, and then tested for a lower magnetic state in r²SCAN, but in the hybrids only at a peroxide's saddles with a narrow gap. \"HSE06, relaxed\" is no single point, but has each structure converged again in HSE06. At each charge DFT relaxed starting structures about the site. Where a first round of those gave a form of the wanted sort, with an even number of electrons, a learned potential proposed more. The lowest form of that sort was taken, which needn't be the lowest in the cell. Where hops were searched, it then settled, step by step, into any lower minimum that it reaches with its charge kept, either over less than 0.2 eV or, if that minimum is no hop away, by a way no higher than its lowest hop. The film wasn't annealed about it. At −2 the added O is an oxide ion like the rest, and is taken to be the one that is left over when all O are matched to the perfect film's sites by the least movement. At 0 two O are bonded, as a peroxide. The first starts lay within about 3.5 Å of the chosen O, and were followed wherever they relaxed to. The charge −1, which has one hole within 4.2 Å of the added O, was searched from their forms. A single hole counts as trapped if two atoms have at least 0.45 of its spin in r²SCAN, by Hirshfeld's moments. r²SCAN tends to spread a hole, and to distort the film too little about it. It may find none where a hybrid would, and the hybrids' single points may bind one too weakly. That, or a missed form, would make the correlation energy U too low. So a hole was also relaxed in HSE06 directly, with the metals pushed back from one O near the defect, and the spin set there. It began from r²SCAN's lowest minimum, or from the form with no hole, and r²SCAN's starts may include its result. In \"HSE06, relaxed\", levels and comparisons between sites take the lower of the two forms, unless that hole went over 4.2 Å away. Where it's over 0.1 eV the lower, those comparisons leave out the other methods' values that involve this charge, as a film's means always do. They leave out those values in every method where HSE06's hole didn't stay at the defect, and r²SCAN's lies over 0.2 eV above one that spread or went elsewhere. A hop moves the defect by over 1.5 Å, or changes which anions are bonded to each other. It keeps its charge all the way, and in r²SCAN has a barrier back of at least 0.15 eV. Ways on which the charge leaves for a band weren't aimed at, and don't count. An oxide ion often moves by pushing on the next, so any O within 3 Å of it may make that move. But where the spare's own place moves no more than 1.5 Å, it's called a rearrangement, and isn't ranked among the ion's hops. A peroxide's paths were searched without spin, so a lower one on which its two holes part would be missed. A hop's barrier is r²SCAN's highest saddle over the start, with no zero-point energy or correction for images. Where it has several, those within 0.1 eV of that one were tested too, and some lower ones, as where its prefactor is large. So was every saddle at which a peroxide's bond is over 1.6 Å long, or shared with a third O, as the hybrids raise those. Its rate adds the waiting time over any of them that lengthens the wait by a quarter or more in some method. An untested one may still be the slowest. A rate is along that one way, and counts no time in any minimum but the start. A hop's end may fall further. A single hop may be undone, so these aren't the activation energies of diffusion. Climbing-image nudged elastic bands (NEBs) ran towards the likeliest neighbouring minima. A saddle was sought at each hump, and any that converged was relaxed down both sides, until saddles, or NEBs with no hump, joined the two ends, or a few rounds had run. The lowest hops found are given, with each sort of end in turn. Rates are from harmonic transition-state theory with quantum modes and no thermal expansion, times Skodje and Truhlar's tunnelling factor for a parabolic barrier. A prefactor is one saddle's rate divided by exp(−barrier/kT), so it includes the zero-point energy, which the barrier leaves out. Every method's rate has r²SCAN's prefactor, in which any other mode within 15 cm⁻¹ of zero counts as 15. The modes are the whole cell's, at the lower cutoff. Structures and charges are r²SCAN's. A way that was still unjoined after a few rounds of NEBs was dropped, unless those put it under every joined hop, in which case more were run. In, Ga and Zn count as bonded to O, F or N within 2.65, 2.35 and 2.5 Å, and to Cl within 0.35 more. Two anions are bonded within 2.1 Å, or 2.3 with Cl. A metal's count of O leaves out an added O₂. Its bond to O is broken or made if it passes that length by 0.15 Å on both sides.", "film's_making": "The film is modelled by 7 cubic, periodic and stoichiometric cells of 168 atoms, with no surface and no hydrogen of their own. A learned potential cooled each from a melt, at 10 K/ps from 1,900 to 700 K, at no pressure. 1 more of this film's cells was dropped for beginning to crystallise. r²SCAN relaxed the cells to zero pressure, though a cube keeps a shear stress of about 1 GPa, and aged them: it put a vacancy (neutral, and +2) or a proton at each O, or a hydride beside each metal atom, relaxed, undid that and relaxed again, and kept any form that was over 0.04 eV lower with no O–O or metal–metal bond. A wider search can still find lower ones. A sputtered or ALD film isn't made so, and its structure may differ.", "known_errors": "At 14 sites of seven such defects in two compositions, r²SCAN's search was repeated with about twice the starts and paths. Two, of F and Cl in an O's place, found lower starts and hadn't ended. Of the others' 14 lowest barriers, eight stayed within 0.05 eV, and six fell, by 3 to 23%, so a lower hop is often missed. Converged again in cells four times as large, in r²SCAN at the lower cutoff, 13 barriers moved by 0.06 eV (root mean square; 4% of their mean), and one of them by about 20%. Another, which moves 26 atoms, didn't converge there. At the same structures, 94 r²SCAN barriers, none of them O₂'s, differed in VASP by 0.05 eV (root mean square; 4% of their mean), and the oxide ion's by 9%. Against the RPA at the same structures, 131 barriers of F, Cl, N₂ and the oxide ion differed by 8% in r²SCAN, 4% in HSE06, 5% in DD-PBE0 and 14% in HISS (root mean squares, over their mean of 1.3 eV). But 31 of a peroxide were on average 5% under the RPA's in r²SCAN, and 28% over it in HSE06, 33% in DD-PBE0 and 55% in HISS. These defects' prefactors weren't tested, and nor was the harmonic approximation.", "lab_check": "We know of no measured barrier or rate that is surely this defect's, so these values are unchecked.", "cell": {"atoms": "In36 Ga12 Zn24 O96", "side_Å": 12.87, "film's_density_g/cm³": 6.19}, "site": "cell 2, site 145, an O that was chosen at random, apart from its cell's others", "charges": [{"charge": "−2", "start": {"it_is": "an oxide ion", "its_anions": [{"atom": "O", "its_metals_(and_how_many_O_each_has)": "Ga at 2.00 Å (5 O), In at 2.08 Å (5 O), In at 2.11 Å (6 O)", "Bader_charge_e": -1.3}]}, "other_charges'_lowest_forms,_with_electrons_at_the_conduction_edge": {"0": {"away_Å": 2.8, "over_this_start,_with_that_move_but_no_barrier_eV": {"r²SCAN": 1.11, "HSE06": 1.25, "DD-PBE0": 1.93, "HISS": 2.01, "HSE06, relaxed": 1.36}}, "−1": {"away_Å": 0.3, "over_this_start,_with_that_move_but_no_barrier_eV": {"HSE06, relaxed": 1.3}}}, "search": "64 relaxations at neighbouring places, 56 NEBs and 52 saddles, some of which may be the same", "hops": [{"hop": "the spare oxide ion moves on", "found_by": "the search from cell 2, site 148, which reached this same start", "the_spare's_place_moves,_whichever_O_takes_it,_by_Å": 3.95, "saddles_on_the_way": 3, "film's_change": {"furthest_move": "O by 1.57 Å", "move_over_0.5_Å": "8 O and 1 Ga", "bonds_broken": "2 In–O, 2 Ga–O and 3 Zn–O", "bonds_made": "2 In–O, 2 Ga–O and 2 Zn–O"}, "saddle": {"its_unstable_mode_moves_most": "O", "moving_O's_metals": "In at 1.99 Å (5 O), In at 2.00 Å (6 O)", "atoms_within_3.5_Å_of_the_moving_O_xyz": "O 0.00 0.00 0.00; In 0.88 1.78 -0.04; In -1.61 -1.10 -0.44; Ga 0.40 0.19 -2.63; O 2.47 0.56 1.01; O 2.13 0.00 -1.98; O -1.11 -0.92 -2.59; O 0.05 1.97 -2.21; O -0.56 -2.93 -0.27; O -3.10 0.30 -0.23; Zn -0.62 -1.41 2.76; O -2.16 -1.70 1.70; O 0.13 2.67 1.85; O 1.19 -1.96 2.51; In 1.29 -3.10 0.67", "imaginary_wavenumber_cm⁻¹": 124}, "end": {"it_is": "an oxide ion", "its_anions": [{"atom": "O", "its_metals_(and_how_many_O_each_has)": "Zn at 1.99 Å (5 O), In at 2.12 Å (6 O), In at 2.21 Å (5 O), In at 2.26 Å (6 O)", "Bader_charge_e": -1.29}]}, "end_over_the_start_eV": {"r²SCAN": 0.36, "HSE06": 0.26, "DD-PBE0": 0.25, "HISS": 0.15, "HSE06, relaxed": 0.26}, "barrier_eV": {"r²SCAN": 0.51, "HSE06": 0.39, "DD-PBE0": 0.38, "HSE06, relaxed": 0.4}, "barrier's_range_across_methods": {"eV": 0.2, "percent_of_their_mean": 50}, "zero-point_change_eV": 0.02, "other_saddles_that_slow_it": [{"over_r²SCAN's_highest_eV": {"r²SCAN": -0.02, "HSE06": 0.04, "DD-PBE0": 0.04, "HISS": 0.12}, "imaginary_wavenumber_cm⁻¹": 86, "zero-point_change_eV": -0.02, "prefactor_THz": {"100 °C": 22.0, "250 °C": 21.0, "400 °C": 21.0}}, {"over_r²SCAN's_highest_eV": {"r²SCAN": -0.05, "HSE06": 0.0, "DD-PBE0": 0.01, "HISS": 0.11}, "imaginary_wavenumber_cm⁻¹": 112, "zero-point_change_eV": -0.02, "prefactor_THz": {"100 °C": 8.6, "250 °C": 8.1, "400 °C": 8.0}}], "rates": {"100 °C": {"prefactor_THz": 0.55, "log10_of_the_rate_per_second": {"r²SCAN": 4.8, "HSE06": 6.5, "DD-PBE0": 6.5, "HISS": 6.9, "HSE06, relaxed": 6.3}, "range_in_decades": 2.1}, "250 °C": {"prefactor_THz": 0.63, "log10_of_the_rate_per_second": {"r²SCAN": 6.8, "HSE06": 8.0, "DD-PBE0": 8.0, "HISS": 8.4, "HSE06, relaxed": 7.9}, "range_in_decades": 1.6}, "400 °C": {"prefactor_THz": 0.67, "log10_of_the_rate_per_second": {"r²SCAN": 8.0, "HSE06": 8.9, "DD-PBE0": 8.9, "HISS": 9.2, "HSE06, relaxed": 8.8}, "range_in_decades": 1.2}}, "notes": ["Its rates count the other saddles given too, while the barrier and the prefactor beside them are those of r²SCAN's highest alone. A height over it is from single points at both saddles, as the search left them, with spin tested only at a narrow gap. Relaxed HSE06 takes HSE06's."]}, {"hop": "the spare oxide ion moves on", "found_by": "the search from cell 2, site 148, which reached this same start", "the_spare's_place_moves,_whichever_O_takes_it,_by_Å": 1.51, "saddles_on_the_way": 5, "film's_change": {"furthest_move": "O by 1.51 Å", "move_over_0.5_Å": "4 O and 1 Zn", "bonds_broken": "1 In–O, 1 Ga–O and 2 Zn–O", "bonds_made": "1 Ga–O and 3 Zn–O"}, "saddle": {"its_unstable_mode_moves_most": "O", "moving_O's_metals": "In at 1.98 Å (4 O), In at 2.12 Å (6 O)", "atoms_within_3.5_Å_of_the_moving_O_xyz": "O 0.00 0.00 0.00; In 1.76 0.63 0.66; In -0.62 -2.02 0.12; Ga 1.11 -0.70 -2.23; O -2.46 -0.97 0.38; Ga -2.29 0.57 1.33; O 0.46 0.97 -2.50; O 1.14 -2.32 1.13; O -0.15 -2.06 -2.08; O -1.66 2.28 1.15; O 1.03 1.68 2.42; O 2.77 -0.78 -1.36; Zn -1.46 1.42 -2.73; Zn -0.01 3.08 1.59; O -2.81 1.46 -1.42", "imaginary_wavenumber_cm⁻¹": 152}, "end": {"it_is": "an oxide ion", "its_anions": [{"atom": "O", "its_metals_(and_how_many_O_each_has)": "In at 1.98 Å (4 O), Ga at 1.98 Å (5 O), In at 2.15 Å (6 O)", "Bader_charge_e": -1.26}]}, "end_over_the_start_eV": {"r²SCAN": 0.72, "HSE06": 0.56, "DD-PBE0": 0.56, "HISS": 0.44, "HSE06, relaxed": 0.58}, "barrier_eV": {"r²SCAN": 0.92, "HSE06": 0.8, "DD-PBE0": 0.79, "HISS": 0.71, "HSE06, relaxed": 0.82}, "barrier's_range_across_methods": {"eV": 0.21, "percent_of_their_mean": 26}, "zero-point_change_eV": 0.03, "other_saddles_that_slow_it": [{"over_r²SCAN's_highest_eV": {"r²SCAN": -0.03, "HSE06": -0.04, "DD-PBE0": -0.04, "HISS": -0.03}, "imaginary_wavenumber_cm⁻¹": 124, "zero-point_change_eV": 0.04, "prefactor_THz": {"100 °C": 0.18, "250 °C": 0.22, "400 °C": 0.24}}], "rates": {"100 °C": {"prefactor_THz": 0.69, "log10_of_the_rate_per_second": {"r²SCAN": -1.0, "HSE06": 0.7, "DD-PBE0": 0.8, "HISS": 1.8, "HSE06, relaxed": 0.4}, "range_in_decades": 2.8}, "250 °C": {"prefactor_THz": 0.84, "log10_of_the_rate_per_second": {"r²SCAN": 2.6, "HSE06": 3.8, "DD-PBE0": 3.8, "HISS": 4.6, "HSE06, relaxed": 3.6}, "range_in_decades": 2.0}, "400 °C": {"prefactor_THz": 0.91, "log10_of_the_rate_per_second": {"r²SCAN": 4.5, "HSE06": 5.5, "DD-PBE0": 5.5, "HISS": 6.1, "HSE06, relaxed": 5.3}, "range_in_decades": 1.6}}, "notes": ["Its rates count the other saddle given too, while the barrier and the prefactor beside them are those of r²SCAN's highest alone. A height over it is from single points at both saddles, as the search left them, with spin tested only at a narrow gap. Relaxed HSE06 takes HSE06's."]}, {"hop": "the spare oxide ion moves on", "the_spare's_place_moves,_whichever_O_takes_it,_by_Å": 4.2, "saddles_on_the_way": 5, "film's_change": {"furthest_move": "O by 1.67 Å", "move_over_0.5_Å": "7 O, 3 Zn and 1 Ga", "bonds_broken": "2 In–O, 2 Ga–O and 4 Zn–O", "bonds_made": "2 Ga–O and 3 Zn–O"}, "saddle": {"its_unstable_mode_moves_most": "Zn", "moving_O's_metals": "Zn at 1.92 Å (4 O), Zn at 2.02 Å (4 O), In at 2.27 Å (5 O), In at 2.39 Å (6 O)", "atoms_within_3.5_Å_of_the_moving_O_xyz": "O 0.00 0.00 0.00; Zn -0.45 -1.50 1.12; Zn -1.61 0.80 -0.93; In 2.18 -0.28 0.55; In 0.46 -1.12 -2.06; Zn -0.58 2.16 1.28; O 2.20 0.43 -1.46; O 1.44 -2.07 1.08; O -1.15 0.18 -2.68; O -3.07 0.01 0.09; O 1.21 2.91 -0.20; O -1.79 2.66 -0.31; O -1.74 -1.51 2.49; O -1.19 -3.20 0.39; Ga 1.98 2.25 -1.72; O -1.82 1.45 2.59; O 2.73 1.20 1.81", "imaginary_wavenumber_cm⁻¹": 117}, "end": {"it_is": "an oxide ion", "its_anions": [{"atom": "O", "its_metals_(and_how_many_O_each_has)": "Ga at 1.85 Å (5 O), Zn at 1.97 Å (4 O), In at 2.01 Å (5 O)", "Bader_charge_e": -1.29}]}, "end_over_the_start_eV": {"r²SCAN": 0.74, "HSE06": 0.56, "DD-PBE0": 0.56, "HISS": 0.45, "HSE06, relaxed": 0.58}, "barrier_eV": {"r²SCAN": 1.02, "HSE06": 0.9, "DD-PBE0": 0.9, "HISS": 0.83, "HSE06, relaxed": 0.92}, "barrier's_range_across_methods": {"eV": 0.19, "percent_of_their_mean": 20}, "zero-point_change_eV": 0.02, "rates": {"100 °C": {"prefactor_THz": 0.78, "log10_of_the_rate_per_second": {"r²SCAN": -1.9, "HSE06": -0.3, "DD-PBE0": -0.2, "HISS": 0.6, "HSE06, relaxed": -0.5}, "range_in_decades": 2.5}, "250 °C": {"prefactor_THz": 0.9, "log10_of_the_rate_per_second": {"r²SCAN": 2.1, "HSE06": 3.3, "DD-PBE0": 3.3, "HISS": 3.9, "HSE06, relaxed": 3.1}, "range_in_decades": 1.8}, "400 °C": {"prefactor_THz": 0.97, "log10_of_the_rate_per_second": {"r²SCAN": 4.4, "HSE06": 5.3, "DD-PBE0": 5.3, "HISS": 5.7, "HSE06, relaxed": 5.1}, "range_in_decades": 1.4}}}, {"hop": "the spare oxide ion moves on", "the_spare's_place_moves,_whichever_O_takes_it,_by_Å": 5.22, "saddles_on_the_way": 5, "film's_change": {"furthest_move": "O by 3.04 Å", "move_over_0.5_Å": "7 O and 1 Ga", "bonds_broken": "4 In–O, 3 Ga–O and 1 Zn–O", "bonds_made": "4 In–O, 2 Ga–O and 2 Zn–O"}, "saddle": {"its_unstable_mode_moves_most": "O", "moving_O's_metals": "Zn at 1.95 Å (5 O), In at 2.02 Å (4 O), In at 2.48 Å (6 O), In at 2.52 Å (5 O)", "atoms_within_3.5_Å_of_the_moving_O_xyz": "O 0.00 0.00 0.00; Zn -1.32 -0.05 1.43; In 0.74 -1.71 -0.79; In 1.43 1.51 1.34; In -1.92 0.36 -1.60; O -0.48 1.57 -2.18; O -0.52 1.90 1.98; O -2.83 -0.29 0.20; O 1.85 2.20 -0.62; O 2.26 -1.81 0.63; O -0.30 -0.90 2.86; Zn 1.42 -1.70 2.37; O -0.74 -3.15 -0.48", "imaginary_wavenumber_cm⁻¹": 85}, "end": {"it_is": "an oxide ion", "its_anions": [{"atom": "O", "its_metals_(and_how_many_O_each_has)": "Zn at 2.02 Å (5 O), Zn at 2.03 Å (5 O), In at 2.06 Å (6 O), In at 2.22 Å (6 O)", "Bader_charge_e": -1.28}]}, "end_over_the_start_eV": {"r²SCAN": 0.85, "HSE06": 0.69, "DD-PBE0": 0.68, "HISS": 0.57, "HSE06, relaxed": 0.69}, "barrier_eV": {"r²SCAN": 1.06, "HSE06": 0.83, "DD-PBE0": 0.82, "HISS": 0.6, "HSE06, relaxed": 0.84}, "barrier's_range_across_methods": {"eV": 0.47, "percent_of_their_mean": 56}, "zero-point_change_eV": 0.08, "rates": {"100 °C": {"prefactor_THz": 0.3, "log10_of_the_rate_per_second": {"HSE06": 0.3, "DD-PBE0": 0.5, "HISS": 3.4, "HSE06, relaxed": 0.1}, "range_in_decades": 3.3}, "250 °C": {"prefactor_THz": 0.46, "log10_of_the_rate_per_second": {"HSE06": 3.7, "DD-PBE0": 3.8, "HISS": 5.9, "HSE06, relaxed": 3.5}, "range_in_decades": 2.3}, "400 °C": {"prefactor_THz": 0.55, "log10_of_the_rate_per_second": {"HSE06": 5.5, "DD-PBE0": 5.6, "HISS": 7.3, "HSE06, relaxed": 5.4}, "range_in_decades": 1.8}}, "notes": ["At the saddle, in r²SCAN, the highest filled level lies over the conduction edge or within 0.3 eV of it, so in a larger cell the band may take its electrons.", "At the end, in r²SCAN, the highest filled level lies over the conduction edge or within 0.3 eV of it, so in a larger cell the band may take its electrons.", "In HISS there is little or no barrier back, so the end wouldn't last."]}], "barriers_of_the_other_hops_that_were_found,_in_r²SCAN_at_the_lower_cutoff_eV": [1.21, 1.4, 1.67, 1.71, 2.04, 2.42], "notes": ["While its hops were searched, it settled 0.37 eV under the first search's lowest form, in r²SCAN, and they start from there."]}, {"charge": "0", "start": {"it_is": "a peroxide ion", "bonds": ["O–O at 1.482 Å"], "its_anions": [{"atom": "O", "its_metals_(and_how_many_O_each_has)": "Ga at 1.89 Å (4 O), In at 2.14 Å (5 O)", "Bader_charge_e": -0.74}, {"atom": "O", "its_metals_(and_how_many_O_each_has)": "In at 2.13 Å (6 O)", "Bader_charge_e": -0.63}]}, "other_charges'_lowest_forms,_with_electrons_at_the_conduction_edge": {"−1": {"away_Å": 2.5, "over_this_start,_with_that_move_but_no_barrier_eV": {"HSE06, relaxed": -0.06}}, "−2": {"away_Å": 2.8, "over_this_start,_with_that_move_but_no_barrier_eV": {"r²SCAN": -1.11, "HSE06": -1.25, "DD-PBE0": -1.93, "HISS": -2.01, "HSE06, relaxed": -1.36}}}, "search": "36 relaxations at neighbouring places, 14 NEBs and 16 saddles, some of which may be the same", "hops": [{"hop": "the O–O bond passes to another pair of O", "saddles_on_the_way": 1, "film's_change": {"furthest_move": "O by 2.58 Å", "move_over_0.5_Å": "3 O", "bonds_broken": "1 In–O", "bonds_made": "3 In–O and 1 Zn–O"}, "saddle": {"its_unstable_mode_moves_most": "O", "bonds": ["O–O at 1.979 Å", "O–O at 1.946 Å"], "its_anions": [{"atom": "O", "its_metals_(and_how_many_O_each_has)": "In at 2.10 Å (6 O), In at 2.14 Å (6 O)", "Bader_charge_e": -1.03}, {"atom": "O", "its_metals_(and_how_many_O_each_has)": "In at 2.05 Å (4 O)", "Bader_charge_e": -0.61}, {"atom": "O", "its_metals_(and_how_many_O_each_has)": "Ga at 1.84 Å (4 O), In at 2.10 Å (5 O)", "Bader_charge_e": -1.01}], "moving_O's_metals": "In at 2.05 Å (4 O)", "atoms_within_3.5_Å_of_the_moving_O_xyz": "O 0.00 0.00 0.00; O -1.21 -0.77 -1.31; O 1.26 0.79 1.31; In -0.23 -1.45 1.43; In 0.89 2.56 0.24; In -0.90 0.83 -2.64; O -0.28 2.46 -1.59; O 1.03 -2.71 -0.80; Ga -0.58 -2.46 -1.68; Zn -1.80 1.38 2.11; O -0.96 -0.16 2.96; O 1.05 0.03 -3.27; O -0.85 2.99 1.57", "imaginary_wavenumber_cm⁻¹": 331}, "end": {"it_is": "a peroxide ion", "bonds": ["O–O at 1.504 Å"], "its_anions": [{"atom": "O", "its_metals_(and_how_many_O_each_has)": "In at 2.14 Å (6 O), In at 2.20 Å (7 O)", "Bader_charge_e": -0.74}, {"atom": "O", "its_metals_(and_how_many_O_each_has)": "In at 2.13 Å (6 O), In at 2.32 Å (7 O)", "Bader_charge_e": -0.69}]}, "end_over_the_start_eV": {"r²SCAN": 0.13, "HSE06": 0.24, "DD-PBE0": 0.25, "HISS": 0.31, "HSE06, relaxed": 0.24}, "barrier_eV": {"r²SCAN": 1.0, "HSE06": 1.4, "DD-PBE0": 1.43, "HSE06, relaxed": 1.4}, "barrier's_range_across_methods": {"eV": 0.74, "percent_of_their_mean": 53}, "zero-point_change_eV": -0.02, "rates": {"100 °C": {"prefactor_THz": 5.4, "log10_of_the_rate_per_second": {"r²SCAN": -0.7, "HSE06": -6.2, "DD-PBE0": -6.6, "HISS": -10.7, "HSE06, relaxed": -6.1}, "range_in_decades": 9.9}, "250 °C": {"prefactor_THz": 4.7, "log10_of_the_rate_per_second": {"r²SCAN": 3.1, "HSE06": -0.8, "DD-PBE0": -1.1, "HISS": -4.0, "HSE06, relaxed": -0.8}, "range_in_decades": 7.1}, "400 °C": {"prefactor_THz": 4.4, "log10_of_the_rate_per_second": {"r²SCAN": 5.2, "HSE06": 2.2, "DD-PBE0": 1.9, "HISS": -0.3, "HSE06, relaxed": 2.2}, "range_in_decades": 5.5}}}], "barriers_of_the_other_hops_that_were_found,_in_r²SCAN_at_the_lower_cutoff_eV": [1.23, 1.27, 1.34, 1.57, 1.61, 1.72, 1.8], "notes": ["r²SCAN's search also met a minimum 0.17 eV under the start, with the defect 3.5 Å away and 5 of the atoms moved by over 0.5 Å.", "In r²SCAN, HSE06, DD-PBE0, HISS and relaxed HSE06, another charge's lowest form lies under the top of every hop that was found, so it may sooner change its charge in a film that has free electrons. Doing so in place may take more."]}], "note_on_the_runs": "A run of rough relaxations has up to four, with the time of all and the steps of the longest.", "run_times": ["rough r²SCAN relaxations of a search, in our DFT code, 33 runs (169 atoms): 297 to 2,077 s each on 4 vCPUs (AMD EPYC, AMD EPYC 9755, Intel Xeon).", "rough r²SCAN bands, with their saddles and descents, in our DFT code, 106 runs (169 atoms): 181 to 5,817 s each on 4 vCPUs (AMD EPYC, AMD EPYC 9755, Intel Xeon).", "r²SCAN saddle search and single point, in our DFT code, 5 runs (169 atoms): 272 to 796 s each on 8 vCPUs (AMD EPYC 9755, Intel Xeon).", "single points in HSE06, DD-PBE0, HISS, with the search for lower states, in our DFT code, 10 runs (169 atoms): 38 to 52 s each on one H100.", "HSE06 saddle search and single point, in our DFT code, 5 runs (169 atoms): 29 to 38 s each on one H100.", "r²SCAN relaxation and single point, in our DFT code, 5 runs (169 atoms): 146 to 356 s each on 8 vCPUs (AMD EPYC, AMD EPYC 9755, Intel Xeon).", "HSE06 relaxation and single point, in our DFT code, 5 runs (169 atoms): 22 to 33 s each on one H100.", "the whole cell's rough r²SCAN force constants, by finite differences, in our DFT code, 15 runs (169 atoms): 176 to 263 s each on one H100.", "single points in r²SCAN, HSE06, DD-PBE0, HISS, with the search for lower states, in our DFT code, 11 runs (169 atoms): 40 to 64 s each on one H100."]}